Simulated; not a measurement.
{"property": "local vibrational modes of a defect", "host": "α-quartz SiO₂", "formula": "SiO2", "defect": "B on a site of Si paired with C on a site of O", "symbol": "B_Si–C_O", "charge": "0", "space_group_of_the_host": "P3_221", "series": ["Local modes of B on a site of Si paired with another defect, in α-quartz SiO₂", "Local modes of B_Si–C_O in α-quartz SiO₂, by charge", "Local modes of B_Si–C_O(0) across hosts"], "method": "Every value is calculated by DFT, and not measured, in the plane-wave PAW program VASP 6.6.1, and is in the meta-GGA r²SCAN unless it's under another method's name. The cell has 72 sites, on the lattice of r²SCAN in our DFT code, with one mean-value k-point, a cutoff of 500 eV and the PAW files B_GW, C_GW_new, O_GW_new and Si. Each run began with a rough one in PBEsol. The form and spin that it starts from were the lowest at this charge in HSE06, in a search of many sites, shapes and spins in our DFT code, on an earlier build, in which this charge is stable for some Fermi levels. That leaves out states whose carrier spreads into the host's bands. Such a search misses a lower form in about 4% of cases. r²SCAN relaxed that start, and moved each light atom (B#2 and C#1) by ±0.02 Å along three axes. The other force constants began as the perfect supercell's in r²SCAN, with guessed springs for new bonds. Those that a local mode needs were then calculated, by further moves along it, until at least 95% of it lay along calculated moves. That analysis is by our own code. To compare methods, the screened hybrid HSE06 and the GGAs PBEsol and RPBE were each set to relax the defect in that cell, and to move it there along the highest of those modes, up to three (only the highest of a degenerate set), allowing for a small change in their shape. All keep that one lattice. Each method's own would change its values. There is no dispersion term, spin–orbit coupling, temperature or zero-point expansion of the lattice.", "lab_check": "For modes of heavier atoms, r²SCAN passed a check against 45 measured lines in semiconductors, with none in an oxide. It found no mode for one. Its harmonic values of the rest were 2.0% off on average and 9% at worst, and its changes between defects in one host were 8% off, with the right sign in 269 of the 270 that were over 3%. HSE06 was about 2% off, and PBEsol and RPBE 3 to 4% too low. Over both H and heavier atoms, 45 isotope shifts were 4.6% off. Most of the measured lines were read in abstracts, reviews and tables, and no mode in a gap of the host's bands was among them.", "known_error": "In 95 defects in oxides, nitrides and other crystals with wide gaps, a cell of about twice this size changed local modes by 0.5% on average and 2.6% at most, but for one that relaxed otherwise. A 2×2×2 k-mesh changed those of about 120 defects by 0.2% on average and 3% at most. Harder PAW files at 950 eV changed 115 defects' modes by 0.5% on average and 7% at most. Moving every atom changed three defects' by at most 0.2%. A mode near a band's edge can count as local in one cell and not in another, and one can be missed if it's weakly localised, above all in a gap, or if it lies mostly on a displaced neighbour. Under 1,000 cm⁻¹ HSE06's values, which come from its forces, are now and then rough. ", "definitions": "A local mode here lies outside the perfect crystal's phonon bands (over 1% above their top, or in a gap and 2.5% clear of them), and has at least 30% of its kinetic energy on the light atoms and their neighbours. The defect's other atoms may have modes of their own, which are given apart, and only where they were calculated and lie over 2% above the bands. The point group is that of the atoms within about 3 Å of the defect, to 0.05 Å. Modes that it makes degenerate are given as one, at their mean, since the cell's shape and its k-points can split them, and can lower the point group too. Wavenumbers are harmonic unless they're called anharmonic, and are for each element's commonest isotope. Whether a mode shows in infrared absorption or Raman scattering isn't calculated. A light atom's force constants and own wavenumbers are with every other atom held, along its three principal axes, and aren't lines of a spectrum. Its quartiles are those of the wavenumbers among which its kinetic energy along that axis is shared once all atoms move. Inside the host's bands these are rough, since they rest mostly on the perfect crystal's force constants, and are no sharp lines. A small v is a vacancy.", "structure_in_r²SCAN": {"shape": "One C lies between the sites, with 1 O at 1.40 Å, 1 B at 1.56 Å and 1 Si at 1.86 Å. One B lies 0.57 Å from a 4-fold site of Si, with 2 O at 1.35 to 1.36 Å and 1 C at 1.56 Å. A 2-fold site of O is empty, 1.12 Å from the C and 1.84 Å from the B. Those two atoms are 1.56 Å apart.", "point_group": "C1", "atoms_Å": {"C#1": "0.000 0.000 0.000", "B#2": "0.358 -0.212 1.499", "O#3": "1.669 -0.090 1.816", "O#4": "-0.555 -0.689 2.393", "O#5": "0.294 -1.204 -0.656", "Si#6": "-0.946 1.347 -0.875", "O#7": "-1.628 2.396 0.161", "Si#8": "2.782 -0.596 2.875", "Si#9": "-2.120 -0.564 2.810"}, "largest_force_left_eV/Å": 0.008}, "electrons_in_r²SCAN": {"net_spin_μB": 1, "moments_in_the_atoms'_spheres_μB": {"C#1": 0.46, "O#5": 0.09}, "least_gap_within_one_spin_at_the_k_point_eV": 4.1, "energies_of_other_net_spins_above_it_unrelaxed_eV": {"3 μB": 5.36}}, "top_of_the_host's_phonon_bands_in_r²SCAN": "1226 cm⁻¹, from the force constants of a perfect cell of 144 sites. Those lack the long-range field of the longest longitudinal optical waves, which may lie higher, or in a gap. Without that field a gap among the optical bands can also close, and a mode in it then isn't listed.", "local_modes": [{"r²SCAN_wavenumber_cm⁻¹": 1371, "degeneracy": 1, "lies": "12% above the host's phonon bands", "motion": "It mainly stretches O#3–B#2.", "shares_of_its_kinetic_energy": {"B#2": 0.52, "O#3": 0.34, "C#1": 0.03}, "moves_for_a_longest_of_1": {"C#1": "0.04 0.06 0.23", "B#2": "-0.96 -0.06 -0.27", "O#3": "0.62 -0.02 0.26", "O#4": "0.13 0.03 -0.08", "O#5": "0.05 -0.11 -0.06"}, "changes_of_bonds_with_those_moves": {"B#2–O#3": 1.66, "B#2–O#4": -0.64, "C#1–B#2": -0.69, "C#1–O#5": 0.29}, "direction_of_B#2's_move": "75° from the c axis", "isotopes_in_r²SCAN": [{"change": "¹⁰B in place of ¹¹B at B#2", "wavenumber_cm⁻¹": 1407, "shift_cm⁻¹": 36.0}, {"change": "¹³C in place of ¹²C at C#1", "wavenumber_cm⁻¹": 1370, "shift_cm⁻¹": -1.3}, {"change": "¹⁸O in place of ¹⁶O at O#3", "wavenumber_cm⁻¹": 1348, "shift_cm⁻¹": -22.7}], "by_method_cm⁻¹": {"r²SCAN": 1371, "HSE06": 1403, "PBEsol": 1356, "RPBE": 1335}, "methods'_range_as_%_of_their_mean": 5.0}, {"r²SCAN_wavenumber_cm⁻¹": 1341, "degeneracy": 1, "lies": "9% above the host's phonon bands", "motion": "It's shared by C#1 and B#2.", "shares_of_its_kinetic_energy": {"B#2": 0.48, "O#4": 0.29, "C#1": 0.12, "O#5": 0.04}, "moves_for_a_longest_of_1": {"C#1": "0.04 0.10 0.46", "B#2": "0.32 0.32 -0.89", "O#3": "0.07 -0.02 0.07", "O#4": "-0.48 -0.16 0.40", "O#5": "0.08 -0.19 -0.10", "O#7": "-0.03 0.06 0.05"}, "changes_of_bonds_with_those_moves": {"B#2–O#4": 1.55, "C#1–B#2": -1.27, "C#1–O#5": 0.52, "C#1–Si#6": 0.13}, "direction_of_B#2's_move": "27° from the c axis", "isotopes_in_r²SCAN": [{"change": "¹⁰B in place of ¹¹B at B#2", "wavenumber_cm⁻¹": 1373, "shift_cm⁻¹": 32.5}, {"change": "¹³C in place of ¹²C at C#1", "wavenumber_cm⁻¹": 1335, "shift_cm⁻¹": -5.8}, {"change": "¹⁸O in place of ¹⁶O at O#4", "wavenumber_cm⁻¹": 1321, "shift_cm⁻¹": -20.1}], "by_method_cm⁻¹": {"r²SCAN": 1341, "HSE06": 1375, "PBEsol": 1334, "RPBE": 1308}, "methods'_range_as_%_of_their_mean": 5.0}, {"r²SCAN_wavenumber_cm⁻¹": 892, "degeneracy": 1, "lies": "in the gap between the host's phonon bands, from 861 to 1062 cm⁻¹, but so near them that the longest longitudinal optical waves, which the cell lacks, may reach it", "shares_of_its_kinetic_energy": {"Si#9": 0.23, "O#4": 0.18, "O#3": 0.16, "Si#8": 0.15, "B#2": 0.14, "C#1": 0.02}, "moves_for_a_longest_of_1": {"C#1": "0.34 -0.05 0.12", "B#2": "-0.86 -0.23 0.46", "O#3": "-0.37 0.37 -0.70", "O#4": "-0.90 0.15 0.15", "O#5": "0.03 -0.10 -0.08", "Si#6": "-0.11 0.02 -0.05", "Si#8": "0.43 -0.24 0.42", "Si#9": "0.75 -0.06 -0.25"}, "changes_of_bonds_with_those_moves": {"B#2–O#3": 0.26, "B#2–O#4": -0.3, "C#1–Si#6": 0.36}, "isotopes_in_r²SCAN": [{"change": "¹⁰B in place of ¹¹B at B#2", "wavenumber_cm⁻¹": 898, "shift_cm⁻¹": 5.8}, {"change": "¹³C in place of ¹²C at C#1", "wavenumber_cm⁻¹": 891, "shift_cm⁻¹": -0.7}], "by_method_cm⁻¹": {"r²SCAN": 892, "HSE06": 902, "PBEsol": 872, "RPBE": 865}, "methods'_range_as_%_of_their_mean": 4.2}], "light_atoms_in_r²SCAN": [{"atom": "B#2", "neighbours_Å": {"O#3": 1.354, "O#4": 1.364, "C#1": 1.556}, "principal_axes": [{"axis": "0.99 0.13 0.04", "force_constant_eV/Å²": 50.7, "own_wavenumber_cm⁻¹": 1119, "quartiles_cm⁻¹": [790, 1340, 1370]}, {"axis": "0.00 -0.26 0.96", "force_constant_eV/Å²": 46.6, "own_wavenumber_cm⁻¹": 1073, "quartiles_cm⁻¹": [700, 1160, 1340]}, {"axis": "0.13 -0.96 -0.26", "force_constant_eV/Å²": 15.5, "own_wavenumber_cm⁻¹": 619, "quartiles_cm⁻¹": [590, 660, 660]}]}, {"atom": "C#1", "neighbours_Å": {"O#5": 1.402, "B#2": 1.556, "Si#6": 1.864}, "principal_axes": [{"axis": "0.38 -0.32 0.87", "force_constant_eV/Å²": 41.5, "own_wavenumber_cm⁻¹": 970, "quartiles_cm⁻¹": [790, 1090, 1110]}, {"axis": "-0.30 0.84 0.45", "force_constant_eV/Å²": 36.7, "own_wavenumber_cm⁻¹": 912, "quartiles_cm⁻¹": [540, 840, 1200]}, {"axis": "0.87 0.43 -0.23", "force_constant_eV/Å²": 8.19, "own_wavenumber_cm⁻¹": 431, "quartiles_cm⁻¹": [290, 480, 490]}]}], "bonds_by_method_Å": {"mean from B#2 to O#3 and O#4": {"r²SCAN": 1.359, "HSE06": 1.353, "PBEsol": 1.363, "RPBE": 1.37}, "C#1–O#5": {"r²SCAN": 1.402, "HSE06": 1.386, "PBEsol": 1.386, "RPBE": 1.407}}, "host_crystal": {"primitive_cell_Å": ["4.9192 0.0000 0.0000", "-2.4596 4.2602 0.0000", "0.0000 0.0000 5.4160"], "supercell_matrices": {"72 sites": [[-1, -2, -1], [1, 2, -1], [2, 0, -1]]}}, "run_times": ["r²SCAN relaxation, force constants and local modes, in VASP, in the small cell (72 atoms): 5,826 s on 16 vCPUs (Intel Xeon).", "HSE06 relaxation and displacements, in VASP, in the small cell (72 atoms): 5,807 s on 32 vCPUs (AMD EPYC).", "PBEsol relaxation and displacements, in VASP, in the small cell (72 atoms): 2,111 s on 16 vCPUs (AMD EPYC).", "RPBE relaxation and displacements, in VASP, in the small cell (72 atoms): 816 s on 16 vCPUs (AMD EPYC).", "r²SCAN single point at another spin, in VASP, in the small cell (72 atoms): 131 s on 16 vCPUs (Intel Xeon)."]}